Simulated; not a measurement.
{"material": "R-3m Ca₂AsI(0001) on C2/c CaGa₄O₇(20-1)", "family": "junctions of semiconductors and insulators", "design": {"substrate": "CaGa4O7", "film": "Ca2AsI", "fit": 1}, "method": "One abrupt interface between two stoichiometric slabs in vacuum, at 0 K, with the film strained to the substrate. Indices are on the axes of each space group's standard setting. Each crystal was relaxed beforehand in r²SCAN+rVV10 in VASP. The learned potential PET-MAD ranked its faces and endings, and with D3 chose the arrangement, and but for magnetic metals and some other magnets set the film's thinning and inner displacements and each slab's far face, which DFT holds as they are. r²SCAN+rVV10 in our DFT code (PAW, 480 eV, dipole correction) relaxed up to 6 Å on each side of the interface, and the same atoms of each slab alone, for up to three pairs of endings. The values are those of the pair with the highest work of separation less the cost of its two cuts, which is the potential's less what the bare slabs gain in DFT. That pair's bare substrate is then looked up in a table, made once beforehand, of the slabs that this library's calculations relaxed for the same cut of that face. The lowest in the same cell and on the same k-mesh is taken, unless one on another mesh, or in a smaller cell that tiles this one, is clearly lower. Any with more paired anions is passed over. The table's slab is run as it stands, in this cell and on this k-mesh, and here it's 0.23 J/m² lower than the search's own. So the work of separation, the substrate's bare levels and the dipole are that slab's. The bare film is the search's own, and may not be its lowest. The film is then joined to that slab again, as it is wherever under 0.5 J/m² of work is left. On that build the new cell ends 0.08 J/m² below the first, so it's reported, and its positions from the learned potential are that placing's. The single points of both bare slabs are then that build's too, as are the bulk runs that line the slabs up. HSE06's edges are from an earlier build, and keep the places that they have there against the middle of r²SCAN+rVV10's gap. Band edges are those of the unstrained bulk crystals in HSE06, plus any spin–orbit shift, lined up by the atoms' potentials in each slab's middle, and followed to the interface along any field there. The spin–orbit shifts of CaGa₄O₇ and Ca₂AsI are from r²SCAN in VASP.", "check_against_measurements": {"summary": "The valence offsets were compared with published measurements on 103 pairs, whatever face was measured, and the conduction offsets on 40, many of them derived from measured gaps. They were 0.91 and 0.93 eV off (root mean square). Half of the valence offsets were within 0.38 eV, but 19 missed by over 1 eV, and the worst by 3.9 eV. Sorted afterwards, those with a face that is said to be made neutral by a partly filled plane, or with a warning of a field, did no better than predicting no change, and those with a gap of over 6 eV were about 1.2 eV off. The work and the dipole are unchecked. About a fifth of the library was added after this comparison: most of its magnets, ordered alloys and semimetals, every crystal of over 24 atoms, and those with Pr, Nd or a noble gas.", "properties": {"valence offset": {"bar": "missed, with a mean error in a change of 0.92 eV, against a bar of 0.35 and 1.76 for predicting no change", "least_change_taken_as_resolved": "0.95 eV"}, "conduction offset": {"bar": "missed, with a mean error in a change of 0.70 eV, against a bar of 0.35 and 1.42 for predicting no change", "least_change_taken_as_resolved": "0.95 eV"}}}, "known_limit": "Our DFT code often warns that a k-mesh, which is shifted off Γ, lacks the crystal's symmetry. For 107 bulk crystals with that warning, the HSE06 gaps were within 0.1 eV of VASP's. Its effect on the slabs is untested.", "warnings": ["Nothing tests how far the two crystals would react in time, or whether this interface could be grown. Other faces, endings or oxygen contents can give very different values."], "caution": "Some of these results are doubtful; see the notes after them.", "substrate": {"formula": "CaGa4O7", "space_group": "C2/c", "lattice_lengths_A": [13.099, 9.117, 5.619], "face": "(20-1)", "cells_in_the_ending": 1, "outer_planes_before_relaxing": "Ga₂, O₂ at 0.6 Å, CaO₂ at 1.1 Å, O₂ at 1.6 Å (the cut goes through a plane of Ga₄, and leaves it partly filled, with Ga₂)", "on_the_relaxed_bare_face": "each element's outermost atom lies at a depth of 0.0 Å for O, 0.4 Å for Ga and 0.4 Å for Ca", "hse06_gap_eV": 4.48, "r2scan_rvv10_gap_without_spin_orbit_coupling_eV": 3.28, "spin_orbit_coupling_included": true, "bare_ionisation_energy_eV": 7.46, "bare_electron_affinity_eV": 2.97}, "film": {"formula": "Ca2AsI", "space_group": "R-3m", "lattice_lengths_A": [4.372, 4.372, 22.211], "face": "(0001)", "cells_in_the_ending": 2, "outer_planes_before_relaxing": "I, Ca₂ at 2.3 Å", "on_the_relaxed_bare_face": "each element's outermost atom lies at a depth of 0.0 Å for I, 2.0 Å for Ca and 3.4 Å for As", "note": "The lattice lengths are the unstrained crystal's, and the bare levels the strained film's.", "hse06_gap_eV": 2.1, "r2scan_rvv10_gap_without_spin_orbit_coupling_eV": 1.8, "spin_orbit_coupling_included": true, "bare_ionisation_energy_eV": 5.09, "bare_electron_affinity_eV": 2.98}, "fit": "4 cells of Ca₂AsI(0001) on 1 of CaGa₄O₇(20-1), with [1-210] along [112], in 68.0 Å² and 144 atoms; the film is strained by +4.3% and −1.6% in the plane and −0.8% along its normal", "values": {"valence_offset_eV": 1.13, "conduction_offset_eV": -1.25, "work_of_separation_J_per_m2": 0.28, "shortest_distance_across_A": 2.87, "interface_dipole_eV": -1.24, "alignment": "straddling (type I), with the lower conduction edge in Ca₂AsI and the higher valence edge in Ca₂AsI"}, "standard_errors": {"valence_offset_eV": 0.28, "conduction_offset_eV": 0.28, "work_of_separation_J_per_m2": 0.04, "shortest_distance_across_A": 0.22, "interface_dipole_eV": 0.28}, "definitions": {"valence_offset_eV": "The film's valence edge less the substrate's.", "conduction_offset_eV": "The film's conduction edge less the substrate's.", "work_of_separation_J_per_m2": "The energy to part the interface into two relaxed slabs, with the film still strained.", "shortest_distance_across_A": "The shortest distance between an atom of the substrate and one of the film.", "interface_dipole_eV": "How far joining raises the film's levels against the substrate's, from where a common vacuum level puts them.", "standard_errors": "Rough allowances for tied endings or joined cells, a field in a slab, charge in r²SCAN's bands or a semimetal's gap on the k-mesh. They aren't statistical, and leave out the method's own error."}, "search": ["the learned potential PET-MAD, with D3's dispersion, relaxed 32 placings, and has a work of separation of 0.44 J/m² for the first joined cell, against its own bare slabs", "CaGa₄O₇ ends, before relaxing and in one cell of its face, in Ga₂, O₂ at 0.6 Å, CaO₂ at 1.1 Å, O₂ at 1.6 Å (the cut goes through a plane of Ga₄, and leaves it partly filled, with Ga₂)", "Ca₂AsI(0001) is made neutral by a partly filled outer plane, and ends, before relaxing and in 2 cells of its face, in I, Ca₂ at 2.3 Å"], "other_endings": [], "bonding": "shortest distance across 2.87 Å (I–Ga, the film's atom first); contacts within 1.17 times their covalent radii and 0.7 Å of both atoms' shortest: I–Ga 1.5 per nm² at 2.87 Å, I–Ca 1.5 per nm² at 3.20 Å", "structure": {"cell_A": [[8.737, 0.0, 0.0], [3.98, 7.778, 0.0], [0.0, 0.0, 57.6]], "symbols": "Ga Ga O O O Ca O O O O Ga Ga Ga Ga O O O Ca O O O O Ga Ga Ga Ga O O O Ca O O O O Ga Ga Ga Ga O O O Ca O O O O Ga Ga Ga Ga O O O Ca O O O O Ga Ga Ga Ga O O O Ca O O O O Ga Ga Ga Ga O O O Ca O O O O Ga Ga Ga Ga O O O Ca O O O O Ga Ga I Ca Ca As As Ca Ca I I Ca Ca As As Ca Ca I I Ca Ca As As Ca Ca I I Ca Ca As As Ca Ca I I Ca Ca As As Ca Ca I I Ca Ca As As Ca Ca I", "substrate_atoms": 96, "positions_from_the_learned_potential_A": [[7.33, 5.47, 8.24], [5.01, 7.26, 8.15], [6.1, 6.18, 7.22], [1.76, 1.06, 8.55], [3.52, 6.62, 8.8], [4.21, 1.07, 9.06], [8.73, 6.38, 8.91], [7.61, 4.02, 9.27], [4.65, 3.27, 9.57], [6.4, 1.18, 9.64], [6.32, 2.95, 10.14], [9.12, 5.04, 10.2], [11.44, 7.6, 10.09], [1.41, 1.77, 10.24], [10.17, 3.58, 10.44], [3.01, 1.19, 10.94], [8.84, 0.71, 11.09], [3.53, 4.3, 11.16], [10.7, 6.25, 11.14], [8.19, 5.68, 11.7], [6.59, 3.27, 11.93], [5.1, 5.8, 12.1], [6.69, 4.99, 12.54], [9.57, 6.57, 12.59], [4.61, 7.48, 12.57], [3.53, 1.27, 12.66], [5.1, 0.45, 13.06], [3.7, 3.01, 13.2], [2.01, 0.55, 13.49], [6.73, 1.92, 13.75], [11.94, 7.7, 13.75], [10.11, 5.5, 14.02], [7.18, 5.1, 14.3], [8.79, 2.7, 14.5], [8.82, 4.47, 14.91], [11.51, 6.37, 14.94], [1.27, 1.45, 14.95], [3.96, 3.34, 14.98], [3.99, 5.12, 15.4], [5.6, 2.72, 15.59], [2.67, 2.31, 15.87], [6.05, 5.89, 16.14], [0.84, 0.11, 16.14], [10.77, 7.27, 16.4], [9.07, 4.85, 16.69], [7.67, 7.37, 16.88], [9.26, 6.58, 17.3], [8.2, 0.34, 17.33], [3.13, 1.24, 17.34], [6.05, 2.78, 17.37], [7.64, 2.0, 17.78], [6.24, 4.52, 17.98], [4.54, 2.1, 18.26], [9.27, 3.47, 18.53], [1.75, 1.47, 18.53], [3.91, 7.05, 18.79], [9.72, 6.64, 19.07], [2.58, 4.25, 19.27], [11.35, 6.02, 19.68], [1.32, 0.14, 19.71], [3.8, 3.0, 19.72], [6.49, 4.89, 19.75], [6.52, 6.66, 20.17], [8.13, 4.27, 20.36], [5.2, 3.86, 20.65], [8.58, 7.44, 20.91], [3.37, 1.66, 20.91], [0.68, 0.99, 21.26], [11.64, 6.35, 21.43], [6.27, 1.13, 21.57], [7.83, 0.32, 22.0], [2.11, 1.85, 22.25], [5.73, 2.78, 22.1], [8.63, 4.32, 22.11], [10.2, 3.52, 22.64], [8.76, 6.09, 22.67], [7.18, 3.58, 23.0], [3.2, 4.94, 23.2], [4.32, 2.86, 23.28], [2.22, 0.87, 23.84], [8.11, 0.01, 23.77], [5.28, 5.53, 23.97], [5.03, 7.25, 24.34], [4.64, 2.18, 24.98], [6.58, 4.42, 24.59], [9.11, 6.62, 24.37], [5.31, 0.46, 25.06], [10.6, 5.58, 25.0], [8.01, 5.35, 25.32], [7.47, 1.06, 25.69], [6.19, 2.98, 25.6], [3.26, 2.59, 26.07], [0.96, 0.02, 26.1], [9.15, 2.66, 25.96], [1.89, 1.54, 25.73], [9.53, 4.3, 25.58], [8.55, 4.65, 50.38], [6.58, 5.79, 48.2], [10.68, 6.0, 48.39], [8.59, 7.18, 46.72], [4.25, 7.2, 47.0], [2.34, 0.76, 45.48], [8.81, 4.58, 45.4], [10.88, 5.92, 43.2], [6.51, 5.92, 43.2], [8.62, 7.2, 40.96], [4.25, 7.2, 40.96], [8.76, 4.62, 39.53], [4.39, 4.62, 39.53], [6.52, 5.92, 38.11], [8.9, 2.04, 38.11], [4.26, 7.21, 35.86], [8.63, 7.21, 35.86], [8.71, 4.65, 33.66], [2.46, 0.69, 33.57], [10.92, 5.93, 32.34], [6.52, 5.92, 32.05], [8.83, 7.12, 30.68], [4.19, 7.33, 30.88], [8.98, 4.56, 28.68], [6.56, 0.76, 50.38], [4.59, 1.9, 48.2], [8.69, 2.11, 48.39], [6.6, 3.3, 46.72], [2.26, 3.31, 47.0], [4.33, 4.65, 45.48], [6.82, 0.69, 45.4], [8.89, 2.03, 43.2], [4.52, 2.03, 43.2], [6.63, 3.32, 40.96], [2.26, 3.32, 40.96], [6.77, 0.73, 39.53], [2.4, 0.73, 39.53], [4.53, 2.04, 38.11], [10.89, 5.92, 38.11], [2.27, 3.32, 35.86], [6.64, 3.32, 35.86], [6.71, 0.76, 33.65], [4.45, 4.58, 33.57], [8.93, 2.04, 32.34], [4.53, 2.03, 32.05], [6.84, 3.24, 30.68], [2.2, 3.44, 30.88], [6.99, 0.68, 28.68]], "relaxed_positions_A": [[7.33, 5.47, 8.24], [5.01, 7.26, 8.15], [6.1, 6.18, 7.22], [1.76, 1.06, 8.55], [3.52, 6.62, 8.8], [4.21, 1.07, 9.06], [8.73, 6.38, 8.91], [7.61, 4.02, 9.27], [4.65, 3.27, 9.57], [6.4, 1.18, 9.64], [6.32, 2.95, 10.14], [9.12, 5.04, 10.2], [11.44, 7.6, 10.09], [1.41, 1.77, 10.24], [10.17, 3.58, 10.44], [3.01, 1.19, 10.94], [8.84, 0.71, 11.09], [3.53, 4.3, 11.16], [10.7, 6.25, 11.14], [8.19, 5.68, 11.7], [6.59, 3.27, 11.93], [5.1, 5.8, 12.1], [6.69, 4.99, 12.54], [9.57, 6.57, 12.59], [4.61, 7.48, 12.57], [3.53, 1.27, 12.66], [5.1, 0.45, 13.06], [3.7, 3.01, 13.2], [2.01, 0.55, 13.49], [6.73, 1.92, 13.75], [11.94, 7.7, 13.75], [10.11, 5.5, 14.02], [7.18, 5.1, 14.3], [8.79, 2.7, 14.5], [8.82, 4.47, 14.91], [11.51, 6.37, 14.94], [1.27, 1.45, 14.95], [3.96, 3.34, 14.98], [3.99, 5.12, 15.4], [5.6, 2.72, 15.59], [2.67, 2.31, 15.87], [6.05, 5.89, 16.14], [0.84, 0.11, 16.14], [10.77, 7.27, 16.4], [9.07, 4.85, 16.69], [7.67, 7.37, 16.88], [9.26, 6.58, 17.3], [8.2, 0.34, 17.33], [3.13, 1.24, 17.34], [6.05, 2.78, 17.37], [7.64, 2.0, 17.78], [6.24, 4.52, 17.98], [4.54, 2.1, 18.26], [9.27, 3.47, 18.53], [1.75, 1.47, 18.53], [3.91, 7.05, 18.79], [9.72, 6.64, 19.07], [2.58, 4.25, 19.27], [11.35, 6.02, 19.68], [1.32, 0.14, 19.71], [3.8, 3.0, 19.72], [6.49, 4.89, 19.75], [6.52, 6.66, 20.17], [8.13, 4.27, 20.36], [5.2, 3.86, 20.65], [8.58, 7.44, 20.91], [3.37, 1.66, 20.91], [0.66, 0.99, 21.25], [11.62, 6.35, 21.43], [6.25, 1.15, 21.6], [7.82, 0.32, 21.99], [2.09, 1.86, 22.23], [5.7, 2.79, 22.12], [8.63, 4.31, 22.11], [10.22, 3.54, 22.57], [8.75, 6.09, 22.68], [7.17, 3.57, 23.02], [3.14, 4.98, 23.24], [4.31, 2.9, 23.33], [2.21, 0.89, 23.83], [8.12, -0.03, 23.75], [5.26, 5.53, 23.96], [5.04, 7.26, 24.35], [4.63, 2.21, 25.02], [6.57, 4.44, 24.58], [9.09, 6.63, 24.37], [5.32, 0.5, 25.01], [10.55, 5.59, 25.08], [7.92, 5.45, 25.36], [7.47, 1.12, 25.59], [6.17, 3.04, 25.65], [3.29, 2.5, 26.2], [0.98, 0.06, 26.1], [9.13, 2.7, 25.76], [1.87, 1.6, 25.65], [9.41, 4.42, 25.82], [8.59, 4.66, 50.32], [6.62, 5.8, 48.14], [10.71, 6.01, 48.33], [8.62, 7.2, 46.66], [4.28, 7.21, 46.94], [2.37, 0.77, 45.42], [8.84, 4.59, 45.34], [10.91, 5.93, 43.14], [6.54, 5.93, 43.14], [8.65, 7.22, 40.9], [4.28, 7.22, 40.9], [8.79, 4.63, 39.47], [4.42, 4.63, 39.47], [6.56, 5.94, 38.05], [8.93, 2.05, 38.05], [4.29, 7.22, 35.8], [8.66, 7.22, 35.8], [8.75, 4.65, 33.58], [2.46, 0.71, 33.52], [10.95, 5.94, 32.25], [6.55, 5.93, 32.01], [8.81, 7.19, 30.66], [4.24, 7.32, 30.76], [9.05, 4.66, 28.65], [6.6, 0.77, 50.32], [4.63, 1.91, 48.14], [8.72, 2.12, 48.33], [6.63, 3.31, 46.66], [2.29, 3.32, 46.94], [4.36, 4.66, 45.42], [6.85, 0.7, 45.34], [8.92, 2.04, 43.14], [4.55, 2.04, 43.14], [6.66, 3.33, 40.9], [2.29, 3.33, 40.9], [6.8, 0.74, 39.47], [2.43, 0.74, 39.47], [4.57, 2.05, 38.05], [10.93, 5.94, 38.05], [2.3, 3.33, 35.8], [6.67, 3.33, 35.8], [6.77, 0.77, 33.59], [4.46, 4.61, 33.53], [8.96, 2.06, 32.23], [4.57, 2.05, 32.06], [6.82, 3.27, 30.62], [2.29, 3.42, 30.79], [6.92, 0.72, 28.72]], "largest_force_eV_per_A": 0.068}, "notes_on_the_results": {"warnings": ["CaGa₄O₇'s bare levels, and so the dipole, are those of its partly filled plane, and may be far from a real surface's. So may the line-up, where the crystals hardly bond.", "Ca₂AsI's bare levels, and so the dipole, are those of its partly filled plane, and may be far from a real surface's. So may the line-up, where the crystals hardly bond.", "The joined cell has rearranged, moving an atom of Ga in CaGa₄O₇ by 1.6 Å, and another search could end elsewhere.", "Alone, the slab of CaGa₄O₇ has rearranged, moving an atom of Ga by 1.9 Å, much as in the joined cell. Its bare levels are that slab's, and the work is measured against it.", "The two joined cells are within 0.1 J/m² of each other, so either may form. The standard errors allow half of the differences between their values.", "The comparison with measurements had each search's own bare slabs and joined cell, so it doesn't test a work that is found this way."]}, "run_times": ["structure search with the learned potential PET-MAD and D3 (144 atoms): 423 s on 16 vCPUs (AMD EPYC).", "r²SCAN+rVV10 potentials and edges of a bulk crystal in our DFT code, 2 runs (4 to 24 atoms): 8 to 10 s each on 16 vCPUs (AMD EPYC).", "HSE06 band edges of a bulk crystal in our DFT code (24 atoms): 11 s on 60 vCPUs (AMD EPYC).", "HSE06 band edges of a bulk crystal in our DFT code (4 atoms): 9 s on 16 vCPUs (AMD EPYC).", "r²SCAN+rVV10 relaxation of a slab in our DFT code, 3 runs (48 to 144 atoms): 102 to 156 s each on 16 vCPUs (AMD EPYC, Intel Xeon).", "r²SCAN+rVV10 single point of a slab in our DFT code, 3 runs (48 to 144 atoms): 111 to 586 s each on 16 vCPUs (Intel Xeon).", "r²SCAN+rVV10 single point of the table's slab in our DFT code (96 atoms): 122 s on 16 vCPUs (Intel Xeon).", "r²SCAN+rVV10 single point of a slab in our DFT code, 2 runs (144 atoms): 134 to 431 s each on 32 vCPUs (AMD EPYC, Intel Xeon).", "r²SCAN+rVV10 single point of a slab in our DFT code (96 atoms): 55 s on 16 vCPUs (AMD EPYC).", "r²SCAN+rVV10 single point of a slab in our DFT code (48 atoms): 108 s on 8 vCPUs (AMD EPYC).", "potentials and band edges of a bulk crystal in our DFT code, in r²SCAN+rVV10, 2 runs (4 to 24 atoms): 5 to 16 s each on 16 vCPUs (AMD EPYC, Intel Xeon).", "search of a film's placings with the learned potential PET-MAD and D3 (144 atoms): 111 s on 16 vCPUs (AMD EPYC).", "r²SCAN+rVV10 relaxation of a slab in our DFT code (144 atoms): 958 s on 16 vCPUs (Intel Xeon).", "HSE06 band edges of CaGa₄O₇, at listed points and over the zone, in our DFT code (24 atoms): 21 s on 16 vCPUs (AMD EPYC).", "HSE06 band edges of Ca₂AsI, at listed points and over the zone, in our DFT code (4 atoms): 11 s on 16 vCPUs (Intel Xeon)."]}